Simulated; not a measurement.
{"series": "Ordered monolayers: R–PO(OH)₂ → RPO₃H* + ½ H₂; bare Ir(111); 3.93 molecules per nm²", "what_changes": "the tail", "about": "These values are gathered from the members' own records, and the series may have further members that aren't given here. A pair of members is compared in the methods that have both. The methods disagree on it if two put it in opposite orders, each by more than any stated margin, and it's otherwise too close to tell if one is within that margin. Signs are counted likewise. A percentage is null where the mean size is within the margin. Agreement between methods doesn't show that they're right.", "quantities": [{"quantity": "the energy of the equation, per molecule, in eV"}, {"quantity": "the change of work function, in eV", "methods_and_checks": ["Plane-wave PAW DFT in VASP 6.6.1, at 0 K with no vibrations. rev-vdW-DF2 relaxed the structures, and r²SCAN+rVV10, optB88-vdW and BEEF-vdW are single points on those. These calculations missed our marks against measured monolayers, as their changes of work function are off by 69 to 87%, mostly too negative, and their energies are unchecked. A second, harder search of 55 random layers found a packing over 0.1 eV lower for 3 of them, by up to 0.3 eV (16%). It moved their changes of work function, which depend strongly on the packing, by about 0.14 eV (12%) on average, and by up to 1.6 eV."], "members": [{"member": "R = ethyl", "rev-vdW-DF2": -2.05, "r²SCAN+rVV10": -2.02, "optB88-vdW": -1.99, "BEEF-vdW": -1.87}, {"member": "R = pentafluorophenyl", "rev-vdW-DF2": -0.83, "r²SCAN+rVV10": -0.84, "optB88-vdW": -0.75, "BEEF-vdW": -0.61}, {"member": "R = phenyl", "rev-vdW-DF2": -2.17, "r²SCAN+rVV10": -2.15, "optB88-vdW": -2.12, "BEEF-vdW": -1.99}, {"member": "R = benzyl", "rev-vdW-DF2": -2.27, "r²SCAN+rVV10": -2.24, "optB88-vdW": -2.22, "BEEF-vdW": -2.1}, {"member": "R = octyl", "rev-vdW-DF2": -2.08, "r²SCAN+rVV10": -2.05, "optB88-vdW": -2.03, "BEEF-vdW": -1.92}, {"member": "R = 11-aminoundecyl", "rev-vdW-DF2": -3.07, "r²SCAN+rVV10": -3.06, "optB88-vdW": -3.01, "BEEF-vdW": -2.87}, {"member": "R = 11-hydroxyundecyl", "rev-vdW-DF2": -1.92, "r²SCAN+rVV10": -1.9, "optB88-vdW": -1.87, "BEEF-vdW": -1.75}, {"member": "R = undec-10-enyl", "rev-vdW-DF2": -1.86, "r²SCAN+rVV10": -1.82, "optB88-vdW": -1.81, "BEEF-vdW": -1.7}, {"member": "R = undecyl", "rev-vdW-DF2": -2.05, "r²SCAN+rVV10": -2.03, "optB88-vdW": -2.0, "BEEF-vdW": -1.89}, {"member": "R = 12,12,12-trifluorododecyl", "rev-vdW-DF2": -1.09, "r²SCAN+rVV10": -1.05, "optB88-vdW": -1.04, "BEEF-vdW": -0.92}, {"member": "R = biphenyl-4-yl", "rev-vdW-DF2": -2.15, "r²SCAN+rVV10": -2.14, "optB88-vdW": -2.1, "BEEF-vdW": -1.98}, {"member": "R = dodecyl", "rev-vdW-DF2": -2.08, "r²SCAN+rVV10": -2.05, "optB88-vdW": -2.03, "BEEF-vdW": -1.92}, {"member": "R = octadecyl", "rev-vdW-DF2": -2.11, "r²SCAN+rVV10": -2.09, "optB88-vdW": -2.06, "BEEF-vdW": -1.95}], "agreement": {"margin": 0.3, "all methods": {"on_each_member's_sign": {"agree": 13, "disagree": 0}, "on_each_pair's_order": {"agree": 34, "disagree": 0, "too_close_to_tell": 44}}, "r²SCAN+rVV10 against rev-vdW-DF2": {"on_each_member's_sign": {"agree": 13, "disagree": 0}, "on_each_pair's_order": {"agree": 35, "disagree": 0, "too_close_to_tell": 43}, "mean_difference": 0.0223, "mean_absolute_difference_as_percent_of_the_mean_size": 1.2, "mean_absolute_difference_in_changes_between_members_as_percent_of_their_mean_size": 2.8}, "optB88-vdW against rev-vdW-DF2": {"on_each_member's_sign": {"agree": 13, "disagree": 0}, "on_each_pair's_order": {"agree": 35, "disagree": 0, "too_close_to_tell": 43}, "mean_difference": 0.0538, "mean_absolute_difference_as_percent_of_the_mean_size": 2.7, "mean_absolute_difference_in_changes_between_members_as_percent_of_their_mean_size": 1.3}, "BEEF-vdW against rev-vdW-DF2": {"on_each_member's_sign": {"agree": 13, "disagree": 0}, "on_each_pair's_order": {"agree": 34, "disagree": 0, "too_close_to_tell": 44}, "mean_difference": 0.174, "mean_absolute_difference_as_percent_of_the_mean_size": 8.8, "mean_absolute_difference_in_changes_between_members_as_percent_of_their_mean_size": 3.4}}}]}